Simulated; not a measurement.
{"series": "Adsorption of the monoaminosilanes on hydroxylated monoclinic ZrO₂(-111), with 4.5 bridging OH per nm²", "what_changes": "the amino group", "about": "These values are gathered from the members' own records, and the series may have further members that aren't given here. A pair of members is compared in the methods that have both. The methods disagree on it if two put it in opposite orders, each by more than any stated margin, and it's otherwise too close to tell if one is within that margin. Signs are counted likewise. A percentage is null where the mean size is within the margin. Agreement between methods doesn't show that they're right.", "quantities": [{"quantity": "adsorption energy, in eV", "methods_and_checks": ["Plane-wave PAW DFT, with one adsorbate in a periodic slab's cell. A learned potential proposed the poses, r²SCAN+rVV10 relaxed the best, and the other functionals took its lowest structure, which they relaxed again on metals and left as it was elsewhere, so another form may be lower in them. Each value is for the lowest structure found in which the adsorbate stays whole, counted from the clean slab and the free adsorbate, and is negative for binding. A member that reacted in every start, or in effect in its lowest structure, is missing. Reactions weren't searched for and no barrier was calculated, so a member with no remark on a lower product may be only metastable too. Members can also differ in their cell, as each one's coverage shows, and unlike surfaces in their slab's thickness and in how fully they're ended."], "members": [{"member": "SiH3(NMe2)", "note": "0.8 per nm²; H bonded to the surface's Zr at 2.02 Å, with 1 Zr–O bond of the slab opened; its class is unchecked against measurements", "r²SCAN+rVV10": -1.89, "rev-vdW-DF2": -1.48, "RPBE-D3": -1.43, "HSE06-D3": -2.22, "ωB97M-V": -1.93}, {"member": "SiH3(NEt2)", "note": "0.8 per nm²; H bonded to the surface's Zr at 2.01 Å, with 1 Zr–O bond of the slab opened; its class is unchecked against measurements", "r²SCAN+rVV10": -1.91, "rev-vdW-DF2": -1.48, "RPBE-D3": -1.47, "HSE06-D3": -2.27, "ωB97M-V": -1.99}, {"member": "SiH3(NiPr2)", "note": "0.8 per nm²; H bonded to the surface's Zr at 1.94 Å, with 1 Zr–O bond of the slab opened; its class is unchecked against measurements", "r²SCAN+rVV10": -1.23, "rev-vdW-DF2": -0.83, "RPBE-D3": -0.94, "HSE06-D3": -1.63, "ωB97M-V": -1.29}, {"member": "SiH3(NSi2H6)", "note": "0.8 per nm²; N bonded to the surface's Zr at 2.50 Å; its class is unchecked against measurements", "r²SCAN+rVV10": -1.45, "rev-vdW-DF2": -1.05, "RPBE-D3": -1.03, "HSE06-D3": -1.93, "ωB97M-V": -1.54}], "agreement": {"margin": 0.05, "all methods": {"on_each_member's_sign": {"agree": 4, "disagree": 0}, "on_each_pair's_order": {"agree": 5, "disagree": 0, "too_close_to_tell": 1}}, "rev-vdW-DF2 against r²SCAN+rVV10": {"on_each_member's_sign": {"agree": 4, "disagree": 0}, "on_each_pair's_order": {"agree": 5, "disagree": 0, "too_close_to_tell": 1}, "mean_difference": 0.41, "mean_absolute_difference_as_percent_of_the_mean_size": 25.3, "mean_absolute_difference_in_changes_between_members_as_percent_of_their_mean_size": 4.0}, "RPBE-D3 against r²SCAN+rVV10": {"on_each_member's_sign": {"agree": 4, "disagree": 0}, "on_each_pair's_order": {"agree": 5, "disagree": 0, "too_close_to_tell": 1}, "mean_difference": 0.402, "mean_absolute_difference_as_percent_of_the_mean_size": 24.8, "mean_absolute_difference_in_changes_between_members_as_percent_of_their_mean_size": 21.4}, "HSE06-D3 against r²SCAN+rVV10": {"on_each_member's_sign": {"agree": 4, "disagree": 0}, "on_each_pair's_order": {"agree": 5, "disagree": 0, "too_close_to_tell": 1}, "mean_difference": -0.393, "mean_absolute_difference_as_percent_of_the_mean_size": 24.2, "mean_absolute_difference_in_changes_between_members_as_percent_of_their_mean_size": 19.8}, "ωB97M-V against r²SCAN+rVV10": {"on_each_member's_sign": {"agree": 4, "disagree": 0}, "on_each_pair's_order": {"agree": 5, "disagree": 0, "too_close_to_tell": 1}, "mean_difference": -0.0675, "mean_absolute_difference_as_percent_of_the_mean_size": 4.2, "mean_absolute_difference_in_changes_between_members_as_percent_of_their_mean_size": 6.9}}}]}